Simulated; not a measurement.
{"series": "Local modes of O_P–H_i in zinc-blende GaP, by charge", "what_changes": "the charge", "about": "These values are gathered from the members' own records, and the series may have further members that aren't given here. A pair of members is compared in the methods that have both. The methods disagree on it if two put it in opposite orders, each by more than any stated margin, and it's otherwise too close to tell if one is within that margin. Signs are counted likewise. A percentage is null where the mean size is within the margin. Agreement between methods doesn't show that they're right.", "quantities": [{"quantity": "the harmonic wavenumber of the highest local vibrational mode of the defect's light atoms and their neighbours, in cm⁻¹", "methods_and_checks": ["Plane-wave PAW DFT in VASP, by finite displacements, in cells of 64 to 224 sites. Each method relaxes the defect itself, on one fixed lattice. A mode counts as local only outside the host's phonon bands, so a defect with none may still vibrate faster than one whose mode lies in a gap between them. Another method's value is for the mode that is highest in r²SCAN, though it may not be that method's own highest. It's r²SCAN's value times their ratio, which may be from a smaller cell or fewer k-points. A small v is a vacancy. For modes of H, r²SCAN passed a check against 43 measured lines, mostly stretches, in Si, Ge, III–V and II–VI compounds and oxides. Taking the anharmonic fundamental where one is given, it was 3.3% off on average and 12% at worst, and its changes between defects in one host were 15% off, with the right sign in all 61 that were over 3%. Ten of those stretches have only a harmonic value, which was 5% too high on average. With the same anharmonic shifts, HSE06 was about 4% off (mostly too high), PBEsol 6% (mostly too low) and RPBE 3%."], "members": [{"member": "0", "note": "In r²SCAN it lies 436% above the host's phonon bands. The light atom with the largest share is H (99%), which is nearest to Ga at 1.53 Å.", "r²SCAN": 2133.0, "HSE06": 2129.0, "PBEsol": 1992.0}, {"member": "+2", "note": "In r²SCAN it lies 800% above the host's phonon bands. The light atom with the largest share is H (94%), which is nearest to O at 0.97 Å.", "r²SCAN": 3579.0, "HSE06": 3656.0, "PBEsol": 3405.0, "RPBE": 3481.0}], "agreement": {"margin": 10.0, "all methods": {"on_each_member's_sign": {"agree": 2, "disagree": 0}, "on_each_pair's_order": {"agree": 1, "disagree": 0}}, "HSE06 against r²SCAN": {"on_each_member's_sign": {"agree": 2, "disagree": 0}, "on_each_pair's_order": {"agree": 1, "disagree": 0}, "mean_difference": 36.5, "mean_absolute_difference_as_percent_of_the_mean_size": 1.4, "mean_absolute_difference_in_changes_between_members_as_percent_of_their_mean_size": 5.6}, "PBEsol against r²SCAN": {"on_each_member's_sign": {"agree": 2, "disagree": 0}, "on_each_pair's_order": {"agree": 1, "disagree": 0}, "mean_difference": -158.0, "mean_absolute_difference_as_percent_of_the_mean_size": 5.5, "mean_absolute_difference_in_changes_between_members_as_percent_of_their_mean_size": 2.3}}}]}